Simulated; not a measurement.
{"formula": "FrRb2PtO4", "space_group": "Immm", "property": "altermagnetism and spin splitting", "method": {"name": "r²SCAN", "program": "dft", "known_error": "Its classing of a given order agreed with a second analysis for all 137 antiferromagnets in our tests, so it is as sure as the calculated order and structure."}, "notes": ["The values leave out spin–orbit coupling.", "The remaining notes are on the crystal's structure and ground state.", "Nearly all the compounds of Fr from which the hull is built are copies of like elements' compounds, so a missing competing phase is likelier than usual.", "With spin–orbit coupling a gap in r²SCAN is usually too narrow, so it needn't be nearer the real one than the gap without.", "The magnetic orders were compared without spin–orbit coupling, which is strong on Pt, and can change which is lowest.", "r²SCAN can choose the wrong magnetic order, or give one to a crystal that really has none."], "caution": "The crystal's structure or ground state is in some doubt; see the notes after the results.", "values": {"is_altermagnet": false, "largest_spin_moment_within_a_sphere_μB": 0.85}, "structure": {"cell": {"a": 4.289, "b": 6.647, "c": 12.372}, "sites": [["Fr", "2a", 0, 0, 0], ["Rb", "4j", 0.5, 0, 0.2741], ["Pt", "2c", 0.5, 0.5, 0], ["O", "8l", 0, 0.1998, 0.3915]], "relaxed_in": "r²SCAN", "starting_structure": "a guess, made by putting other elements into another crystal's structure, with its cell estimated from like compounds, by learned potentials and a fit to DFT's volumes"}, "ground_state": {"method": "r²SCAN", "program": "dft", "energy_above_hull_meV_per_atom": 0, "magnetic_order": "antiferromagnetic"}, "notes_on_the_results": {"notes": ["In the calculated order, spins are opposed in all of the Pt–Pt pairs at 4.29 Å. The real crystal's pattern can be another.", "It isn't an altermagnet, since a translation takes one spin's atoms to the other's, which makes the two spins' bands the same at every k-point. None of the orders that were searched is one.", "The remaining notes are on the crystal's structure and ground state.", "Without a U, the gap in r²SCAN of a compound with moments on an open d shell can be several times too narrow."]}}